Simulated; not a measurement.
{"material": "P6/mmm MgB₂(10-10) on I-42m Zr₃GeO₈(101)", "family": "metals on semiconductors and insulators", "design": {"substrate": "Zr3GeO8", "film": "MgB2", "fit": 1}, "method": "One abrupt interface between two stoichiometric slabs in vacuum, at 0 K, with the film strained to the substrate. Indices are on the axes of each space group's standard setting. Each crystal was relaxed beforehand in r²SCAN+rVV10 in VASP. The learned potential PET-MAD ranked its faces and endings, and with D3 chose the arrangement, and but for magnetic metals and some other magnets set the film's thinning and inner displacements and each slab's far face, which DFT holds as they are. r²SCAN+rVV10 in our DFT code (PAW, 480 eV, dipole correction) relaxed up to 6 Å on each side of the interface, and the same atoms of each slab alone, for up to three pairs of endings. The values are those of the pair with the highest work of separation less the cost of its two cuts, which is the potential's less what the bare slabs gain in DFT. Band edges are those of the unstrained bulk crystals in HSE06, plus any spin–orbit shift from r²SCAN in VASP, lined up by the atoms' potentials in each slab's middle, and followed to the interface along any field there.", "check_against_measurements": {"summary": "The barriers were compared with published measurements on 249 pairs, whatever face was measured and with a pair's two barriers related by its measured gap, and were 0.45 eV off for electrons and 0.53 for holes (root mean square), with the largest misses on wide gaps. Their differences between two substrates under one metal beat predicting none, though for electrons only narrowly without the gaps of over 5 eV, but those between two metals on one substrate didn't: they were 0.44 eV off against 0.38, though 70% of those measured at 0.2 eV or more had the right sign. The works were compared with those of 62 pairs, mostly from liquid drops on ceramics or glass and then raised by 28% (the median by which the solid metals' calculated surface energies exceed their liquids' measured surface tensions), and were 0.76 J/m² too high on average, most of all on nitrides, SiC and diamond, and their differences were worse than predicting none (1.04 against 0.54 J/m²). The dipole is unchecked. Where two metals' barriers were calculated to differ by 0.65 eV or more, the measured difference was typically a third of that, so a ranking of metals is the calculation's, and may not hold in real contacts. The 25 electron barriers that were calculated at 0.6 eV or less, with 1.5 eV or more for holes, were 0.5 eV too low on average. About a fifth of the library was added after this comparison: most of its magnets, ordered alloys and semimetals, every crystal of over 24 atoms, and those with Pr, Nd or a noble gas. Eleven electron barriers with those metals, seven of them Cr's, were then 0.77 eV off, or 0.43 without Cr on BN, which was 2.2 eV too low. Three more were stopped unfinished.", "properties": {"electron barrier": {"bar": "missed, with an error in a change of substrate of 0.63 eV, against a bar of 0.40 and 1.31 for predicting no change", "least_change_taken_as_resolved": "0.65 eV"}, "hole barrier": {"bar": "missed, with an error in a change of substrate of 0.80 eV, against a bar of 0.40 and 1.71 for predicting no change", "least_change_taken_as_resolved": "0.8 eV"}}, "failed": {"a barrier's change between two metals on one substrate": "an error of 0.44 eV, against a bar of 0.40 and 0.38 for predicting no change", "work of separation": "an error in a change of 1.04 J/m², against a bar of 0.45 and 0.54 for predicting no change"}}, "known_limit": "Against measurements of liquid metals on crystals with a gap, this method's works of separation did worse than predicting no change. They are those of ideal, clean faces, and can be many times the measured ones, above all on diamond, SiC and nitrides. Our DFT code often warns that a k-mesh, which is shifted off Γ, lacks the crystal's symmetry. For 107 bulk crystals with that warning, the HSE06 gaps were within 0.1 eV of VASP's. Its effect on the slabs is untested.", "warnings": ["Nothing tests how far the two crystals would react in time, or whether this interface could be grown. Other faces, endings or oxygen contents can give very different values."], "substrate": {"formula": "Zr3GeO8", "space_group": "I-42m", "lattice_lengths_A": [5.009, 5.009, 10.454], "face": "(101)", "cells_in_the_ending": 1, "outer_planes_before_relaxing": "ZrO, O₂ at 0.8 Å, Ge at 1.4 Å, O₂ at 2.0 Å", "on_the_relaxed_bare_face": "each element's outermost atom lies at a depth of 0.0 Å for O, 0.6 Å for Zr and 1.2 Å for Ge", "hse06_gap_eV": 5.72, "r2scan_rvv10_gap_without_spin_orbit_coupling_eV": 4.58, "spin_orbit_coupling_included": true, "bare_ionisation_energy_eV": 7.28, "bare_electron_affinity_eV": 1.57}, "film": {"formula": "MgB2", "space_group": "P6/mmm", "lattice_lengths_A": [3.068, 3.068, 3.491], "face": "(10-10)", "cells_in_the_ending": 1, "outer_planes_before_relaxing": "B, B at 0.9 Å, Mg at 1.8 Å, B at 2.7 Å", "on_the_relaxed_bare_face": "each element's outermost atom lies at a depth of 0.0 Å for B and 1.5 Å for Mg", "note": "The lattice lengths are the unstrained crystal's, and the bare levels the strained film's.", "bare_work_function_eV": 4.7}, "fit": "8 cells of MgB₂(10-10) on 3 of Zr₃GeO₈(101), with [1-210] along [11-1], in 87.1 Å² and 264 atoms; the film is strained by +3.3% and −1.6% in the plane and −0.3% along its normal", "values": {"electron_barrier_eV": 1.4, "hole_barrier_eV": 4.31, "work_of_separation_J_per_m2": 2.24, "shortest_distance_across_A": 1.42, "interface_dipole_eV": 1.73}, "standard_errors": {}, "definitions": {"electron_barrier_eV": "The substrate's conduction edge less the Fermi level.", "hole_barrier_eV": "The Fermi level less the substrate's valence edge.", "work_of_separation_J_per_m2": "The energy to part the interface into two relaxed slabs, with the film still strained.", "shortest_distance_across_A": "The shortest distance between an atom of the substrate and one of the film.", "interface_dipole_eV": "How far joining raises the film's levels against the substrate's, from where a common vacuum level puts them."}, "search": ["the learned potential PET-MAD, with D3's dispersion, relaxed 48 placings of 6 pairs of endings, and has a work of separation of 3.02 J/m² for this one", "Zr₃GeO₈ ends, before relaxing and in one cell of its face, in ZrO, O₂ at 0.8 Å, Ge at 1.4 Å, O₂ at 2.0 Å", "MgB₂ ends, before relaxing and in one cell of its face, in B, B at 0.9 Å, Mg at 1.8 Å, B at 2.7 Å"], "other_endings": ["in the same DFT with Zr₃GeO₈ ending in O, ZrO at 0.6 Å, ZrO at 1.5 Å, O at 1.8 Å (the cut goes through a plane of O₂, and leaves it partly filled, with O), which ranks 0.10 J/m² behind: electron barrier 1.68 eV, hole barrier 4.03 eV, dipole +1.33 eV and work of separation 2.32 J/m², with a bare ionisation energy of 7.40 eV for Zr₃GeO₈ and B–O nearest across (its joined cell's furthest atom, of O, moved 1.94 Å; less sure, for a rearranged joined cell)", "in the same DFT with Zr₃GeO₈ ending in ZrO, O at 0.3 Å, ZrO at 1.2 Å, O₂ at 1.8 Å, which ranks 0.21 J/m² behind: electron barrier 1.74 eV, hole barrier 3.97 eV, dipole +1.23 eV and work of separation 2.04 J/m², with a bare ionisation energy of 7.44 eV for Zr₃GeO₈ and B–O nearest across (its joined cell's furthest atom, of O, moved 1.21 Å; less sure, for a rearranged joined cell)"], "bonding": "shortest distance across 1.42 Å (B–O, the film's atom first); contacts within 1.17 times their covalent radii and 0.7 Å of both atoms' shortest: B–O 8.0 per nm² at 1.42–1.52 Å, B–Zr 8.0 per nm² at 2.36–2.92 Å", "structure": {"cell_A": [[-2.504, 5.796, 0.0], [-12.522, -5.796, 0.0], [0.0, 0.0, 44.8]], "symbols": "O Zr O O Zr O O Ge O O Zr O O Zr O O Zr O O Ge O O Zr O O Zr O O Zr O O Ge O O Zr O O Zr O O Zr O O Ge O O Zr O O Zr O O Zr O O Ge O O Zr O O Zr O O Zr O O Ge O O Zr O O Zr O O Zr O O Ge O O Zr O O Zr O O Zr O O Ge O O Zr O O Zr O O Zr O O Ge O O Zr O O Zr O O Zr O O Ge O O Zr O O Zr O O Zr O O Ge O O Zr O O Zr O O Zr O O Ge O O Zr O Mg B B Mg B B Mg B B Mg B B Mg B B Mg B B Mg B B Mg B B Mg B B Mg B B Mg B B Mg B B Mg B B Mg B B Mg B B Mg B B Mg B B Mg B B Mg B B Mg B B Mg B B Mg B B Mg B B Mg B B Mg B B Mg B B Mg B B Mg B B Mg B B Mg B B Mg B B Mg B B Mg B B Mg B B Mg B B Mg B B Mg B B Mg B B Mg B B Mg B B", "substrate_atoms": 144, "positions_from_the_learned_potential_A": [[-8.55, 1.52, 6.94], [-4.72, 3.01, 7.6], [-4.06, 4.84, 7.27], [-3.82, -1.39, 8.27], [-7.56, 0.46, 8.3], [-5.94, 1.76, 8.77], [-8.58, 2.84, 9.23], [-4.91, -1.66, 9.63], [-1.03, -0.43, 10.18], [-8.49, 0.38, 10.19], [-5.02, 1.65, 10.7], [-6.4, 3.61, 10.96], [-4.05, 3.16, 11.73], [-2.49, -0.69, 11.86], [-6.53, 1.23, 12.01], [-8.95, 0.77, 12.74], [-7.51, 2.74, 12.98], [-5.99, 4.03, 13.45], [-3.57, 4.87, 13.55], [-5.01, 0.39, 14.11], [-6.08, 1.69, 14.66], [-8.5, 2.54, 14.76], [-5.01, 3.82, 15.23], [-8.95, 0.0, 15.47], [-1.52, -0.46, 16.19], [-7.51, 1.47, 16.36], [-6.53, 3.39, 16.53], [-3.94, 2.93, 17.25], [-5.01, -0.89, 17.49], [-8.5, 0.39, 17.97], [-6.08, 1.24, 18.06], [-5.01, 2.55, 18.62], [-6.05, 3.87, 19.21], [-3.45, 4.68, 19.35], [-7.54, 0.17, 19.67], [-8.94, 2.14, 19.99], [-6.53, 1.69, 20.64], [-4.94, -2.18, 20.91], [-3.88, -0.29, 21.17], [-3.69, 4.96, 22.04], [-5.02, 1.23, 21.84], [-8.39, 2.47, 22.46], [-5.97, 3.23, 22.57], [-4.47, 4.02, 23.28], [-8.0, 0.41, 24.17], [-5.27, 1.55, 24.22], [-7.33, 2.49, 24.32], [-3.09, 3.59, 24.48], [-3.54, 1.52, 6.94], [-12.23, -2.79, 7.6], [-11.57, -0.95, 7.27], [-13.84, -1.39, 8.27], [-2.55, 0.46, 8.3], [-0.93, 1.76, 8.77], [-3.57, 2.84, 9.23], [-2.4, 4.14, 9.63], [-11.04, -0.43, 10.18], [-3.48, 0.38, 10.19], [-12.53, -4.15, 10.7], [-13.91, -2.19, 10.96], [-11.56, -2.63, 11.73], [-12.51, -0.69, 11.86], [-1.52, 1.23, 12.01], [-3.94, 0.77, 12.74], [-2.5, 2.74, 12.98], [-13.51, -1.77, 13.45], [-11.09, -0.92, 13.55], [-12.52, -5.41, 14.11], [-1.07, 1.69, 14.66], [-3.49, 2.54, 14.76], [-12.52, -1.97, 15.23], [-3.94, 0.0, 15.47], [-11.54, -0.46, 16.19], [-2.5, 1.47, 16.36], [-1.52, 3.39, 16.53], [-11.45, -2.86, 17.25], [-2.5, 4.91, 17.49], [-3.49, 0.39, 17.97], [-1.07, 1.24, 18.06], [-12.52, -3.25, 18.62], [-13.55, -1.95, 19.25], [-10.95, -1.02, 19.33], [-2.48, 0.16, 19.7], [-3.97, 2.12, 20.03], [-1.48, 1.59, 20.8], [-2.37, 3.57, 20.92], [-14.0, -0.21, 21.1], [-11.36, -0.65, 21.75], [-12.56, -4.61, 22.24], [-3.49, 2.39, 22.53], [-13.45, -2.44, 22.5], [-12.5, -1.06, 23.04], [-3.19, -0.7, 24.24], [-0.96, 0.92, 24.18], [-3.0, 1.47, 24.6], [-11.42, -1.69, 24.33], [-11.06, -4.27, 6.94], [-7.22, -2.79, 7.6], [-6.57, -0.95, 7.27], [-8.83, -1.39, 8.27], [-12.57, 0.46, 8.3], [-10.95, 1.76, 8.77], [-11.09, -2.95, 9.23], [-9.92, -1.66, 9.63], [-6.04, -0.43, 10.18], [-13.5, 0.38, 10.19], [-10.03, 1.65, 10.7], [-8.9, -2.19, 10.96], [-6.55, -2.63, 11.73], [-7.5, -0.69, 11.86], [-11.54, 1.23, 12.01], [-11.45, -5.03, 12.74], [-10.02, -3.05, 12.98], [-8.5, -1.77, 13.45], [-6.08, -0.92, 13.55], [-10.02, 0.39, 14.11], [-11.09, 1.69, 14.66], [-11.0, -3.26, 14.76], [-7.51, -1.97, 15.23], [-13.96, 0.0, 15.47], [-6.53, -0.46, 16.19], [-10.02, -4.33, 16.36], [-9.03, -2.4, 16.53], [-6.44, -2.86, 17.25], [-10.02, -0.89, 17.49], [-13.51, 0.39, 17.97], [-11.09, 1.24, 18.06], [-7.51, -3.25, 18.62], [-8.53, -1.9, 19.22], [-5.94, -1.06, 19.39], [-12.54, 0.26, 19.75], [-11.37, -3.61, 19.92], [-8.98, -4.01, 20.74], [-10.04, -2.16, 20.88], [-8.81, -0.28, 21.25], [-6.24, -0.61, 22.06], [-9.96, 1.26, 21.93], [-10.98, -3.33, 22.42], [-8.75, -2.19, 22.91], [-7.48, -1.04, 23.21], [-13.42, 0.29, 23.67], [-10.78, 1.18, 23.72], [-9.91, -3.67, 24.15], [-6.41, -1.86, 24.42], [-8.59, -3.02, 37.86], [-7.64, -0.84, 36.94], [-7.02, -2.3, 36.17], [-9.21, -1.57, 35.23], [-7.02, -2.29, 34.38], [-8.9, 2.05, 33.52], [-8.58, -3.02, 32.64], [-7.64, -0.85, 31.76], [-7.02, -2.29, 30.87], [-9.2, -1.57, 30.02], [-6.96, -2.31, 29.14], [-8.82, 2.01, 28.22], [-8.36, -2.94, 27.42], [-7.56, -0.89, 26.56], [-6.84, -2.25, 25.73], [-5.46, -1.57, 37.86], [-4.51, 0.6, 36.94], [-3.89, -0.85, 36.17], [-6.08, -0.12, 35.23], [-3.89, -0.85, 34.38], [-5.77, 3.5, 33.52], [-5.45, -1.57, 32.64], [-4.51, 0.6, 31.76], [-3.89, -0.85, 30.87], [-6.06, -0.14, 30.02], [-3.87, -0.88, 29.12], [-5.79, 3.42, 28.22], [-5.37, -1.58, 27.41], [-4.42, 0.49, 26.48], [-3.64, -0.92, 25.63], [-2.32, -0.12, 37.86], [-1.38, 2.05, 36.94], [-0.76, 0.6, 36.17], [-2.95, 1.33, 35.23], [-0.76, 0.6, 34.38], [-2.64, 4.95, 33.52], [-2.32, -0.12, 32.64], [-1.38, 2.05, 31.76], [-0.76, 0.6, 30.87], [-2.97, 1.33, 30.03], [-0.81, 0.67, 29.15], [-2.68, 5.06, 28.25], [-2.32, -0.12, 27.45], [-1.58, 2.18, 26.45], [-0.85, 0.78, 25.62], [-11.72, -4.47, 37.86], [-10.77, -2.29, 36.94], [-10.15, -3.74, 36.17], [-12.34, -3.02, 35.23], [-10.15, -3.74, 34.38], [-12.03, 0.6, 33.52], [-11.71, -4.47, 32.64], [-10.77, -2.3, 31.76], [-10.15, -3.74, 30.87], [-12.36, -2.99, 30.02], [-10.14, -3.74, 29.14], [-12.05, 0.66, 28.13], [-11.96, -4.41, 27.43], [-10.59, -2.59, 26.62], [-9.95, -4.19, 26.48], [-9.84, -0.12, 37.86], [-8.9, 2.05, 36.94], [-8.27, 0.6, 36.17], [-10.46, 1.33, 35.23], [-8.27, 0.6, 34.38], [-7.64, -0.85, 33.52], [-9.84, -0.12, 32.64], [-8.9, 2.05, 31.76], [-8.27, 0.6, 30.87], [-10.45, 1.31, 29.99], [-8.25, 0.59, 29.12], [-7.6, -0.87, 28.28], [-9.74, -0.19, 27.33], [-8.78, 2.0, 26.39], [-8.11, 0.48, 25.66], [-6.71, 1.33, 37.86], [-5.77, 3.5, 36.94], [-5.14, 2.05, 36.17], [-7.33, 2.78, 35.23], [-5.14, 2.05, 34.38], [-4.51, 0.6, 33.52], [-6.71, 1.33, 32.64], [-5.77, 3.5, 31.76], [-5.14, 2.05, 30.87], [-7.32, 2.76, 30.02], [-5.15, 2.0, 29.12], [-4.48, 0.54, 28.25], [-6.66, 1.24, 27.42], [-5.77, 3.36, 26.4], [-5.21, 1.8, 25.68], [-3.58, 2.78, 37.86], [-2.64, 4.95, 36.94], [-2.01, 3.5, 36.17], [-4.2, 4.23, 35.23], [-2.01, 3.5, 34.38], [-1.38, 2.05, 33.52], [-3.57, 2.78, 32.64], [-2.64, 4.95, 31.76], [-2.01, 3.5, 30.87], [-4.21, 4.23, 30.02], [-2.05, 3.56, 29.13], [-1.49, 2.14, 28.25], [-3.67, 2.75, 27.46], [-2.72, 5.15, 26.52], [-2.4, 3.71, 25.72], [-12.97, -1.57, 37.86], [-12.03, 0.6, 36.94], [-11.4, -0.85, 36.17], [-13.59, -0.12, 35.23], [-11.4, -0.85, 34.38], [-10.78, -2.29, 33.52], [-12.97, -1.57, 32.64], [-12.03, 0.6, 31.76], [-11.4, -0.85, 30.87], [-13.59, -0.1, 30.0], [-11.4, -0.84, 29.05], [-10.74, -2.31, 28.3], [-13.09, -1.59, 27.34], [-11.87, 0.19, 26.28], [-11.27, -1.35, 25.67]], "relaxed_positions_A": [[-8.55, 1.52, 6.94], [-4.72, 3.01, 7.6], [-4.06, 4.84, 7.27], [-3.82, -1.39, 8.27], [-7.56, 0.46, 8.3], [-5.94, 1.76, 8.77], [-8.58, 2.84, 9.23], [-4.91, -1.66, 9.63], [-1.03, -0.43, 10.18], [-8.49, 0.38, 10.19], [-5.02, 1.65, 10.7], [-6.4, 3.61, 10.96], [-4.05, 3.16, 11.73], [-2.49, -0.69, 11.86], [-6.53, 1.23, 12.01], [-8.95, 0.77, 12.74], [-7.51, 2.74, 12.98], [-5.99, 4.03, 13.45], [-3.57, 4.87, 13.55], [-5.01, 0.39, 14.11], [-6.08, 1.69, 14.66], [-8.5, 2.54, 14.76], [-5.01, 3.82, 15.23], [-8.95, 0.0, 15.47], [-1.52, -0.46, 16.19], [-7.51, 1.47, 16.36], [-6.53, 3.39, 16.53], [-3.94, 2.93, 17.25], [-5.01, -0.89, 17.49], [-8.5, 0.39, 17.97], [-6.08, 1.24, 18.06], [-5.01, 2.55, 18.62], [-6.06, 3.86, 19.16], [-3.47, 4.68, 19.3], [-7.52, 0.19, 19.71], [-8.92, 2.15, 19.96], [-6.5, 1.71, 20.62], [-4.93, -2.17, 20.9], [-3.94, -0.29, 21.11], [-3.77, 4.96, 21.93], [-5.04, 1.26, 21.94], [-8.37, 2.51, 22.43], [-5.84, 3.29, 22.47], [-4.65, 4.34, 23.29], [-8.13, 0.42, 24.08], [-5.38, 1.52, 24.13], [-7.46, 2.51, 24.4], [-3.32, 3.67, 24.34], [-3.54, 1.52, 6.94], [-12.23, -2.79, 7.6], [-11.57, -0.95, 7.27], [-13.84, -1.39, 8.27], [-2.55, 0.46, 8.3], [-0.93, 1.76, 8.77], [-3.57, 2.84, 9.23], [-2.4, 4.14, 9.63], [-11.04, -0.43, 10.18], [-3.48, 0.38, 10.19], [-12.53, -4.15, 10.7], [-13.91, -2.19, 10.96], [-11.56, -2.63, 11.73], [-12.51, -0.69, 11.86], [-1.52, 1.23, 12.01], [-3.94, 0.77, 12.74], [-2.5, 2.74, 12.98], [-13.51, -1.77, 13.45], [-11.09, -0.92, 13.55], [-12.52, -5.41, 14.11], [-1.07, 1.69, 14.66], [-3.49, 2.54, 14.76], [-12.52, -1.97, 15.23], [-3.94, 0.0, 15.47], [-11.54, -0.46, 16.19], [-2.5, 1.47, 16.36], [-1.52, 3.39, 16.53], [-11.45, -2.86, 17.25], [-2.5, 4.91, 17.49], [-3.49, 0.39, 17.97], [-1.07, 1.24, 18.06], [-12.52, -3.25, 18.62], [-13.56, -1.95, 19.22], [-10.96, -1.01, 19.29], [-2.48, 0.16, 19.74], [-3.94, 2.14, 20.0], [-1.39, 1.59, 20.69], [-2.39, 3.53, 20.92], [-14.05, -0.21, 21.06], [-11.43, -0.66, 21.69], [-12.59, -4.62, 22.24], [-3.29, 2.09, 22.44], [-13.49, -2.43, 22.5], [-12.53, -1.05, 23.03], [-3.47, -0.57, 24.15], [-1.12, 0.76, 24.09], [-3.09, 1.58, 24.52], [-11.4, -1.67, 24.26], [-11.06, -4.27, 6.94], [-7.22, -2.79, 7.6], [-6.57, -0.95, 7.27], [-8.83, -1.39, 8.27], [-12.57, 0.46, 8.3], [-10.95, 1.76, 8.77], [-11.09, -2.95, 9.23], [-9.92, -1.66, 9.63], [-6.04, -0.43, 10.18], [-13.5, 0.38, 10.19], [-10.03, 1.65, 10.7], [-8.9, -2.19, 10.96], [-6.55, -2.63, 11.73], [-7.5, -0.69, 11.86], [-11.54, 1.23, 12.01], [-11.45, -5.03, 12.74], [-10.02, -3.05, 12.98], [-8.5, -1.77, 13.45], [-6.08, -0.92, 13.55], [-10.02, 0.39, 14.11], [-11.09, 1.69, 14.66], [-11.0, -3.26, 14.76], [-7.51, -1.97, 15.23], [-13.96, 0.0, 15.47], [-6.53, -0.46, 16.19], [-10.02, -4.33, 16.36], [-9.03, -2.4, 16.53], [-6.44, -2.86, 17.25], [-10.02, -0.89, 17.49], [-13.51, 0.39, 17.97], [-11.09, 1.24, 18.06], [-7.51, -3.25, 18.62], [-8.55, -1.91, 19.19], [-5.96, -1.07, 19.33], [-12.54, 0.27, 19.79], [-11.31, -3.6, 19.86], [-8.97, -4.01, 20.72], [-10.06, -2.15, 20.87], [-8.86, -0.25, 21.23], [-6.31, -0.6, 21.96], [-9.96, 1.31, 21.97], [-11.02, -3.35, 22.37], [-8.75, -2.22, 22.81], [-7.53, -1.01, 23.15], [-13.5, 0.28, 23.64], [-10.88, 1.16, 23.67], [-9.98, -3.64, 24.15], [-6.48, -1.8, 24.36], [-8.68, -3.0, 37.85], [-7.73, -0.83, 36.93], [-7.11, -2.28, 36.16], [-9.3, -1.56, 35.22], [-7.11, -2.28, 34.36], [-8.99, 2.07, 33.5], [-8.67, -3.0, 32.62], [-7.73, -0.83, 31.74], [-7.11, -2.28, 30.85], [-9.29, -1.56, 29.99], [-7.06, -2.3, 29.1], [-8.93, 2.02, 28.18], [-8.46, -2.92, 27.37], [-7.65, -0.86, 26.51], [-6.93, -2.21, 25.67], [-5.54, -1.56, 37.85], [-4.6, 0.62, 36.93], [-3.98, -0.83, 36.16], [-6.17, -0.11, 35.22], [-3.98, -0.83, 34.36], [-5.86, 3.51, 33.5], [-5.54, -1.56, 32.62], [-4.6, 0.62, 31.74], [-3.98, -0.83, 30.85], [-6.16, -0.12, 29.99], [-3.95, -0.86, 29.08], [-5.87, 3.46, 28.17], [-5.46, -1.57, 27.37], [-4.56, 0.54, 26.45], [-3.8, -0.85, 25.6], [-2.41, -0.11, 37.85], [-1.47, 2.07, 36.93], [-0.85, 0.62, 36.16], [-3.04, 1.34, 35.22], [-0.85, 0.62, 34.36], [-2.73, 4.96, 33.5], [-2.41, -0.11, 32.62], [-1.47, 2.06, 31.74], [-0.85, 0.62, 30.85], [-3.05, 1.35, 29.99], [-0.88, 0.68, 29.1], [-2.75, 5.06, 28.2], [-2.43, -0.09, 27.38], [-1.67, 2.2, 26.34], [-0.98, 0.76, 25.55], [-11.81, -4.45, 37.85], [-10.86, -2.28, 36.93], [-10.24, -3.73, 36.16], [-12.43, -3.01, 35.22], [-10.24, -3.73, 34.36], [-12.12, 0.62, 33.5], [-11.8, -4.45, 32.62], [-10.86, -2.28, 31.74], [-10.24, -3.73, 30.85], [-12.44, -2.98, 29.97], [-10.24, -3.72, 29.11], [-12.13, 0.67, 28.08], [-12.05, -4.41, 27.35], [-10.67, -2.62, 26.56], [-10.04, -4.2, 26.44], [-9.93, -0.11, 37.85], [-8.99, 2.07, 36.93], [-8.36, 0.62, 36.16], [-10.55, 1.34, 35.22], [-8.36, 0.62, 34.36], [-7.73, -0.83, 33.5], [-9.93, -0.11, 32.62], [-8.99, 2.06, 31.74], [-8.36, 0.62, 30.85], [-10.55, 1.33, 29.96], [-8.35, 0.6, 29.09], [-7.7, -0.86, 28.23], [-9.83, -0.18, 27.29], [-8.88, 2.02, 26.33], [-8.23, 0.47, 25.59], [-6.8, 1.34, 37.85], [-5.85, 3.51, 36.93], [-5.23, 2.06, 36.16], [-7.42, 2.79, 35.22], [-5.23, 2.07, 34.36], [-4.6, 0.62, 33.5], [-6.79, 1.34, 32.62], [-5.86, 3.51, 31.74], [-5.23, 2.07, 30.85], [-7.41, 2.77, 29.98], [-5.25, 2.03, 29.08], [-4.57, 0.57, 28.21], [-6.76, 1.27, 27.36], [-5.88, 3.43, 26.32], [-5.33, 1.81, 25.6], [-3.67, 2.79, 37.85], [-2.72, 4.96, 36.93], [-2.1, 3.51, 36.16], [-4.29, 4.24, 35.22], [-2.1, 3.51, 34.36], [-1.47, 2.07, 33.5], [-3.66, 2.79, 32.62], [-2.72, 4.96, 31.74], [-2.1, 3.51, 30.85], [-4.3, 4.25, 29.99], [-2.14, 3.57, 29.08], [-1.57, 2.17, 28.18], [-3.76, 2.79, 27.4], [-2.84, 5.15, 26.47], [-2.57, 3.76, 25.6], [-13.06, -1.56, 37.85], [-12.12, 0.62, 36.93], [-11.49, -0.83, 36.16], [-13.68, -0.11, 35.22], [-11.49, -0.83, 34.36], [-10.86, -2.28, 33.5], [-13.06, -1.56, 32.62], [-12.12, 0.62, 31.74], [-11.49, -0.83, 30.85], [-13.68, -0.09, 29.96], [-11.49, -0.84, 29.01], [-10.83, -2.31, 28.25], [-13.18, -1.57, 27.26], [-11.92, 0.18, 26.23], [-11.33, -1.33, 25.64]], "largest_force_eV_per_A": 0.055}, "run_times": ["structure search with the learned potential PET-MAD and D3 (264 atoms): 792 s on 16 vCPUs (Intel Xeon).", "r²SCAN+rVV10 potentials and edges of a bulk crystal in our DFT code (12 atoms): 9 s on 16 vCPUs (Intel Xeon).", "HSE06 band edges of a bulk crystal in our DFT code (12 atoms): 13 s on 16 vCPUs (AMD EPYC).", "r²SCAN+rVV10 relaxation of a slab in our DFT code, 7 runs (120 to 264 atoms): 152 to 2,087 s each on 16 vCPUs (AMD EPYC, Intel Xeon).", "r²SCAN+rVV10 single point of a slab in our DFT code, 7 runs (120 to 264 atoms): 40 to 425 s each on 16 vCPUs (AMD EPYC)."]}